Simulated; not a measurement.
{"property": "nucleation of a metal on a surface: a small cluster, flat against heaped", "metal": "Ru", "atoms": 6, "substrate": "W(110)", "series": ["Ru clusters on W(110), by the number of atoms", "Clusters of 6 atoms on W(110), by the metal", "Clusters of 6 Ru atoms, by the substrate"], "slab": "The slab was cut from the bulk crystal, and its lowest 48 atoms are held. Its cell has 96 atoms.", "method": "Plane-wave PAW DFT, with a dipole correction, a 3×3 k-mesh and 0.15 eV of Gaussian smearing, from which the energies are extrapolated to none. r²SCAN+rVV10 (cutoff 450 eV) chose the structures. RPBE (420 eV) and PBEsol (420 eV) relaxed those again wherever they give a value, with no wider search. Each of these has its own lattice constant. In the DFT code each final energy had a search for lower electronic states with collinear spins, which doesn't try every magnetic order. There is no spin–orbit, zero-point or thermal term, and no vibrations were calculated. The free atom is in each method's lowest state, which needn't be the real atom's.", "search": "The learned potentials PET-MAD-S v1.6.0 and PET-OMat-S v1.0.0 (with D3) relaxed 200 random, grown and altered starts, and any that split or came within 4.3 Å of its periodic image was dropped. r²SCAN+rVV10 at 450 eV on a 2×2 k-mesh shifted off Γ began to relax 15 of their low structures, and went on with 6, of which 2 had the full settings. A potential also chose some of the relaxations' steps, but every structure here ends on DFT's own forces (at most 0.06 eV/Å, or 0.08 in the other relaxed methods).", "definitions": "A cluster is heaped if an atom sits on top of others, or stands over 1.2 Å above one and clearly further from the slab, so an upright one counts. Any other is called flat, and can be tilted, puckered or even three-dimensional. Either may be a saddle. One under which a bond of the slab has parted counts apart, as reacted. Reactions, alloying and defects weren't searched for. But for their difference, the energies are of the lower of flat and heaped, and a positive binding is a gain.", "known_errors": "This method missed our own marks against measurements. In r²SCAN+rVV10, dimers' binding on metals had a median error of 47% (0.09 eV; always guessing the measured median gives 34%), too strong in 6 of 14, with the right sign in 10 of 11 changes over 0.1 eV. Lone atoms' binding, nearly all on metals, had a median error of 26% (0.53 eV; always guessing the measured median gives 15%), too strong in 21 of 26, with the right sign in 48 of 62 changes over 0.1 eV. Whether the flat cluster of six is the lower gave the observed wetting in 50 of 59 pairs, and wrongly said 'wets' in 9 and 'does not wet' in 0, while guessing that metals alone are wetted gets 50. No nitride, silica or passivated face was among these. A search of twice the effort from another seed, on 25 random pairs of this sort, ended over 0.1 eV lower for 8 of 129 structures and as much higher for 1 (by at most 1.2 eV, or 11% of that one's binding against free atoms). It found 6 forms that the first hadn't, and missed 3. With a denser mesh (and a metal one layer thicker) or a wider sheet, the binding per atom of 12 clusters of four against free atoms moved by at most 0.09 eV (2%). Heaped less flat moved by at most 0.11 eV (10% of its mean size), but for one case whose new search missed the lowest heap, by 2.0 eV.", "energies_eV": {"heaped less flat, for the whole cluster (positive if flat is lower)": {"r²SCAN+rVV10": 2.55, "RPBE": 2.57, "PBEsol": 2.31}, "binding per atom, against lone adatoms": {"r²SCAN+rVV10": 0.03, "RPBE": 0.0, "PBEsol": 0.08}, "binding of the last atom, against a lone adatom": {"r²SCAN+rVV10": -0.02, "RPBE": -0.06, "PBEsol": 0.05}, "energy per atom over the bulk metal": {"r²SCAN+rVV10": 0.03, "RPBE": -0.15, "PBEsol": 0.15}, "binding per atom, against free atoms": {"r²SCAN+rVV10": 6.64, "RPBE": 6.13, "PBEsol": 7.61}, "binding against two clusters, of 4 and 2 atoms": {"r²SCAN+rVV10": 0.14, "RPBE": 0.1, "PBEsol": 0.21}, "binding against two clusters, of 3 and 3 atoms": {"r²SCAN+rVV10": 0.06, "RPBE": 0.05, "PBEsol": 0.18}}, "agreement_on_the_sign": {"heaped less flat, for the whole cluster (positive if flat is lower)": "all 3 methods agree", "binding per atom, against lone adatoms": "too close to tell, as a value is within 0.04 eV of zero"}, "structures_in_r²SCAN+rVV10": {"surface_cell_ang": [[10.95, -7.74], [7.3, 10.33]], "flat": {"shape": "a line", "raised_atoms": 0, "distances_between_neighbours_ang": [2.81, 2.81, 2.86, 2.86, 2.92], "each_atom's_nearest_in_the_slab_ang": ["W 2.39, W 2.50, W 2.62", "W 2.38, W 2.48, W 2.69", "W 2.42, W 2.44, W 2.76", "W 2.41, W 2.44, W 2.76", "W 2.38, W 2.48, W 2.69", "W 2.39, W 2.50, W 2.62"], "heights_over_the_clean_slab's_highest_atom_but_H_ang": [1.86, 1.86, 1.88, 1.88, 1.86, 1.86], "largest_move_of_a_slab_atom_but_H_ang": 0.12, "bader_charge_e": -3.45, "atoms'_Hirshfeld_moments_muB": [0.0, 0.0, 0.0, 0.0, 0.0, 0.0], "moment_of_the_cell_muB": 0.0, "work_function_eV": 4.21, "binding_within_the_cluster_lifted_off_and_frozen_eV": 7.12, "binding_of_that_frozen_cluster_to_the_slab_eV": 32.69, "distance_to_its_periodic_image_ang": 4.9, "atoms_from_its_middle_ang": ["Ru -2.47 6.69 -0.01", "Ru -1.49 4.05 0.00", "Ru -0.53 1.36 0.01", "Ru 0.53 -1.36 0.01", "Ru 1.49 -4.05 0.00", "Ru 2.47 -6.68 -0.01"], "nearest_slab_atoms_ang": ["W 0.42 -5.20 -1.79", "W -0.43 5.20 -1.79", "W -1.35 7.76 -1.83", "W 1.34 -7.76 -1.83", "W -0.48 -2.63 -1.78", "W 0.48 2.64 -1.78", "W -1.38 -0.07 -1.77", "W 1.38 0.07 -1.77", "W -2.29 2.51 -1.78", "W 2.29 -2.51 -1.78", "W -3.21 5.11 -1.79", "W 3.21 -5.10 -1.79", "W 4.10 -7.69 -1.79", "W -4.10 7.69 -1.79"]}, "heaped": {"shape": "three-dimensional", "raised_atoms": 1, "distances_between_neighbours_ang": [2.47, 2.48, 2.49, 2.55, 2.58, 2.58, 2.59, 2.64, 2.77], "each_atom's_nearest_in_the_slab_ang": ["W 2.44, W 2.54", "W 2.56, W 2.60, W 2.69", "W 2.45, W 2.54", "W 3.53", "W 2.54, W 2.54, W 2.62", "W 2.39, W 2.45, W 2.73"], "heights_over_the_clean_slab's_highest_atom_but_H_ang": [1.93, 2.0, 1.94, 3.65, 1.96, 1.87], "largest_move_of_a_slab_atom_but_H_ang": 0.14, "bader_charge_e": -2.16, "atoms'_Hirshfeld_moments_muB": [0.5, 0.3, 0.6, 0.9, 0.3, -0.1], "moment_of_the_cell_muB": 2.4, "work_function_eV": 4.46, "binding_within_the_cluster_lifted_off_and_frozen_eV": 15.29, "binding_of_that_frozen_cluster_to_the_slab_eV": 21.98, "distance_to_its_periodic_image_ang": 7.5, "atoms_from_its_middle_ang": ["Ru -1.76 -1.26 -0.29", "Ru 0.85 -0.86 -0.22", "Ru 0.28 1.65 -0.29", "Ru -0.71 0.17 1.43", "Ru -2.27 1.28 -0.27", "Ru 3.61 -0.98 -0.35"], "nearest_slab_atoms_ang": ["W 2.83 -2.38 -2.12", "W -2.65 -2.44 -2.23", "W 1.11 2.88 -2.24", "W 4.74 0.24 -2.16", "W -3.55 0.16 -2.15", "W -1.65 2.86 -2.15", "W -0.74 0.20 -2.11", "W 2.04 0.32 -2.16", "W 0.11 -2.44 -2.16", "W 5.58 -2.38 -2.14", "W -4.37 2.77 -2.13"]}}, "lone_adatom": {"binding_against_the_free_atom_eV": {"r²SCAN+rVV10": 6.6, "RPBE": 6.13, "PBEsol": 7.53}, "in_r²SCAN+rVV10": {"each_atom's_nearest_in_the_slab_ang": ["W 2.40, W 2.40"], "heights_over_the_clean_slab's_highest_atom_but_H_ang": [1.8], "largest_move_of_a_slab_atom_but_H_ang": 0.08, "bader_charge_e": -0.64, "atoms'_Hirshfeld_moments_muB": [0.0], "moment_of_the_cell_muB": 0.0, "work_function_eV": 4.72}}, "free_atom's_unpaired_electrons": {"r²SCAN+rVV10": 4.0, "RPBE": 4.0, "PBEsol": 4.0}, "bulk_metal_cohesive_energy_eV": {"r²SCAN+rVV10": 6.67, "RPBE": 5.98, "PBEsol": 7.77}, "clean_slab_in_r²SCAN+rVV10": {"work_function_eV": 4.98}, "other_runs": "Those of the lone adatom, the clean slab and the other references are in this pair's record of two atoms, and each smaller cluster's in its own.", "run_times": ["search for a cluster's structures on the learned potential PET-MAD-S v1.6.0 (102 atoms): 857 s on 8 vCPUs (AMD EPYC).", "search for a cluster's structures on the learned potential PET-OMat-S v1.0.0 (102 atoms): 276 s on 8 vCPUs (Intel Xeon).", "r²SCAN+rVV10 points of a first look at a cluster (first steps chosen on PET-MAD-S v1.6.0, corrected to them), in the DFT code, 8 runs (102 atoms): 436 to 1,086 s each on 16 vCPUs (AMD EPYC, Intel Xeon).", "r²SCAN+rVV10 points of a first look at a cluster (first steps chosen on PET-OMat-S v1.0.0, corrected to them), in the DFT code, 7 runs (102 atoms): 415 to 1,853 s each on 16 vCPUs (AMD EPYC, Intel Xeon).", "r²SCAN+rVV10 points that relax a cluster (first steps chosen on PET-OMat-S v1.0.0, corrected to them), in the DFT code (102 atoms): 471 s on 8 vCPUs (AMD EPYC).", "r²SCAN+rVV10 points that relax a cluster (first steps chosen on PET-MAD-S v1.6.0, corrected to them), in the DFT code (102 atoms): 336 s on 8 vCPUs (AMD EPYC).", "r²SCAN+rVV10 points that relax a cluster (first steps chosen on PET-OMat-S v1.0.0, corrected to them), in the DFT code (102 atoms): 844 s on 16 vCPUs (AMD EPYC).", "r²SCAN+rVV10 points that relax a cluster, with the search for lower states (first steps chosen on PET-MAD-S v1.6.0, corrected to them), in the DFT code (102 atoms): 645 s on 32 vCPUs (AMD EPYC).", "r²SCAN+rVV10 points that relax a cluster, with the search for lower states (first steps chosen on PET-OMat-S v1.0.0, corrected to them), in the DFT code (102 atoms): 1,245 s on 32 vCPUs (AMD EPYC).", "RPBE points that relax a cluster, with the search for lower states (first steps chosen on PET-MAD-S v1.6.0, corrected to them), in the DFT code (102 atoms): 333 s on 32 vCPUs (AMD EPYC).", "PBEsol points that relax a cluster, with the search for lower states (first steps chosen on PET-MAD-S v1.6.0, corrected to them), in the DFT code (102 atoms): 289 s on 32 vCPUs (AMD EPYC).", "r²SCAN+rVV10 single points of a cluster lifted off its slab, with the search for lower states, in the DFT code, 2 runs (6 atoms): 1,491 to 3,375 s each on 8 vCPUs (AMD EPYC).", "RPBE points that relax a cluster, with the search for lower states (first steps chosen on PET-OMat-S v1.0.0, corrected to them), in the DFT code (102 atoms): 751 s on 32 vCPUs (AMD EPYC).", "PBEsol points that relax a cluster, with the search for lower states (first steps chosen on PET-OMat-S v1.0.0, corrected to them), in the DFT code (102 atoms): 460 s on 32 vCPUs (AMD EPYC)."]}